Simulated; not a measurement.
{"formula": "Ge2SiS4", "space_group": "P2_1/c", "property": "orbital make-up of the electronic states", "method": {"name": "r²SCAN+rVV10, with Löwdin's projections of the states", "program": "our DFT code", "known_error": "In our tests on 61 crystals, our DFT code and VASP agreed within 0.05 eV on a centre and 1 point on a share nine times in ten, but another choice of orbitals often changes a share by 10 to 60% of itself, and typically moves a centre by 0.1 eV, or by 0.3 for an early metal's d and 0.7 for a metal's p."}, "notes": ["Our DFT code projects the states on free atoms' orbitals, made orthogonal by Löwdin's method, and our own script averages over energy, so counts and shares are approximate.", "A shell's centre is the mean energy of the middle 80% of its filled states, over all its element's atoms, and its marks are the means around their 10% and 90% points. Its count includes its share of the bonds, so a formally empty shell has one too.", "Energies are from the valence-band top, and states are counted down to −17 eV. A shell may have gaps between its marks, so its centre is a mean and needn't be a level. Weight in a distant band can pull a mark far out, and the centre too.", "The shares of the highest filled and the lowest empty state are means over any states that are degenerate with them. Those within 0.3 eV can differ, since a flatter band nearby can outweigh that state.", "The rest of the states lies in shells that aren't named, such as most elements' outer s, or in no orbital, as between the atoms.", "The remaining notes are on the crystal's structure and ground state.", "The gap in r²SCAN+rVV10 is typically 20 to 30% too narrow, by our tests."], "values": {"filled_shells": {"Ge 4s": {"electrons_per_atom": 1.8, "centre_eV": -5.89, "lower_mark_eV": -10.2, "upper_mark_eV": -0.6}, "Ge 4p": {"electrons_per_atom": 1.8, "centre_eV": null, "lower_mark_eV": null, "upper_mark_eV": -0.6}, "Si 3p": {"electrons_per_atom": 2.2, "centre_eV": null, "lower_mark_eV": null, "upper_mark_eV": -2.7}, "S 3p": {"electrons_per_atom": 4.5, "centre_eV": -2.61, "lower_mark_eV": -6.3, "upper_mark_eV": -0.6}}, "shares_within_0.3_eV_of_the_valence_band_top_percent": {"S 3p": 68, "Ge 4s": 16, "Ge 4p": 13, "Si 3p": 1, "the rest": 2}, "shares_within_0.3_eV_of_the_conduction_band_bottom_percent": {"Ge 4p": 58, "S 3p": 14, "Si 3p": 7, "Ge 4s": 2, "the rest": 18}, "shares_of_the_highest_filled_state_percent": {"S 3p": 67, "Ge 4s": 16, "Ge 4p": 14, "the rest": 2}, "shares_of_the_lowest_empty_state_percent": {"Ge 4p": 40, "S 3p": 22, "Si 3p": 10, "Ge 4s": 3, "the rest": 25}}, "structure": {"cell": {"a": 8.015, "b": 8.38, "c": 10.923, "beta": 117.37}, "sites": [["Ge", "4e", 0.0347, 0.1679, 0.2803], ["Ge", "4e", 0.4754, 0.747, 0.9026], ["Si", "4e", 0.1997, 0.7179, 0.5298], ["S", "4e", 0.0659, 0.1902, 0.6043], ["S", "4e", 0.1939, 0.6237, 0.7101], ["S", "4e", 0.2487, 0.5411, 0.4064], ["S", "4e", 0.4319, 0.6296, 0.0857]], "relaxed_in": "r²SCAN+rVV10", "starting_structure": "a guess, made by putting other elements into another crystal's structure, and relaxing or resizing it with learned potentials"}, "ground_state": {"method": "r²SCAN+rVV10", "program": "our DFT code", "energy_above_hull_meV_per_atom": 56, "magnetic_order": "none"}, "notes_on_the_results": {"notes": ["Part of Ge 4p lies far down, among the s bands, which pull its lower mark down to −12.3 eV, and can pull its centre too, which comes out at −3.56 eV, so neither is given as a value.", "Part of Si 3p lies far down, among the s bands, which pull its lower mark down to −13.1 eV, and can pull its centre too, which comes out at −7.07 eV, so neither is given as a value."]}, "run_times": {"this_property": ["Our DFT code, r²SCAN+rVV10 single point with density of states (28 atoms, 36 k-points, 336-point k-mesh for the density of states): 60 s on 16 vCPUs (AMD EPYC)."]}}